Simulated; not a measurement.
{"formula": "Cs2IrH4F10", "space_group": "P2_1/c", "property": "magnetic ground state among collinear orders", "method": {"name": "r²SCAN", "program": "The DFT code, and the DFT code for spin–orbit coupling, in r²SCAN's locally collinear form", "known_error": "On insulators without a U in our tests, it told rightly whether a magnet has a net moment or is an antiferromagnet in 124 of 135, missed measured ordered moments by 0.4 μB on average, and gave an order to 9 of 22 that really have none. Its competing phases and elements may have used any of our builds. Put on one zero, their energies agreed within 0.13 meV per atom in nine of ten, but about one magnetic run in fifty ended in another state."}, "notes": ["The moments are spins alone, and a site's is that within a sphere whose radius is about 0.4 of its atom's shortest bond. That holds only a third to three quarters of a 4d or 5d ion's spin.", "A label such as F1 counts that element's sites, in the structure's order.", "The values with spin–orbit coupling rest on a further run, with no atom moved and the spins started along c. All the others leave it out.", "This is the lowest state found from nine collinear starts.", "The magnetic orders were compared without spin–orbit coupling, which is strong on Ir, and can change which is lowest."], "caution": "Some of these results are doubtful; see the notes after them.", "structure": {"cell": {"a": 7.787, "b": 6.928, "c": 10.467, "beta": 115.35}, "sites": [["Cs", "4e", 0.3629, 0.22, 0.8336], ["Ir", "2a", 0, 0, 0], ["H", "4e", 0.1826, 0.5928, 0.0069], ["H", "4e", 0.223, 0.6996, 0.7701], ["F", "4e", 0.0174, 0.7362, 0.9465], ["F", "4e", 0.0493, 0.5848, 0.6941], ["F", "4e", 0.2693, 0.0284, 0.063], ["F", "4e", 0.2883, 0.5062, 0.0415], ["F", "4e", 0.3421, 0.7327, 0.3193]], "relaxed_in": "r²SCAN", "starting_structure": "a guess, made by putting other elements into another crystal's structure, and relaxing or resizing it with learned potentials"}, "values": {"magnetic_order": "ferromagnetic", "kind_of_order_is_decided_in_this_method": false, "net_moment_μB_per_formula_unit": 1.0, "magnetisation_T": 0.046, "site_moments_μB": {"Ir": 0.51, "F1": 0.04, "F3": 0.07}, "with_spin_orbit": {"sizes_of_spin_moments_μB": {"Ir": 0.1}, "net_spin_moment_μB_per_formula_unit": 0.18}, "without_it_on_the_same_k_points": {"sizes_of_spin_moments_μB": {"Ir": 0.51}, "net_spin_moment_μB_per_formula_unit": 1.0}}, "ground_state": {"method": "r²SCAN", "program": "The DFT code, and the DFT code for spin–orbit coupling, in r²SCAN's locally collinear form", "energy_above_hull_meV_per_atom": 0}, "notes_on_the_results": {"notes": ["The lowest orders that were compared lie within 1 meV per magnetic atom of each other, so in this method the crystal would order only below about 10 K, if at all, unless other pairs of spins couple more strongly.", "The magnetic order is undecided, since the lowest states are too close to rank with confidence. One of them has opposed spins and no net moment, and the values are for another.", "Without a U, the gap in r²SCAN of a compound with moments on an open d shell can be several times too narrow.", "The two runs' gaps are 0.88 eV with the coupling and 0.70 eV without it, and the gap that is given adds that change to the ground state's own. With the coupling, single spins ended up to 20° from their starting order and axis, so its changes include that.", "With spin–orbit coupling, Ir's spin density can point many ways within each atom, and r²SCAN has no unique form for that. The run with it takes the locally collinear form, which follows the spin's direction at each point. The gap and Ir's spin can depend strongly on that choice, and on the code. The projected form, which is the DFT code's default and takes only the spin along one axis, tends to give narrower gaps, and the multicollinear form wider ones. None is known to be the most accurate.", "The integral of the spin density's size, whatever its direction, is 1.08 μB per formula unit with the coupling and 1.09 without it."]}}